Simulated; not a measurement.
{"formula": "AgBOF2", "space_group": "P2_1/c", "property": "orbital make-up of the electronic states", "method": {"name": "r²SCAN, with Löwdin's projections of the states", "program": "our DFT code", "known_error": "In our tests on 61 crystals, our DFT code and VASP agreed within 0.05 eV on a centre and 1 point on a share nine times in ten, but another choice of orbitals often changes a share by 10 to 60% of itself, and typically moves a centre by 0.1 eV, or by 0.3 for an early metal's d and 0.7 for a metal's p."}, "notes": ["Our DFT code projects the states on free atoms' orbitals, made orthogonal by Löwdin's method, and our own script averages over energy, so counts and shares are approximate.", "A shell's centre is the mean energy of the middle 80% of its filled states, over all its element's atoms, and its marks are the means around their 10% and 90% points. Its count includes its share of the bonds, so a formally empty shell has one too.", "What a shell has below the lowest energy that is counted, as in the 2s bands of N, O and F, is left out, so its count can be short.", "Energies are from the valence-band top, and states are counted down to −12 eV. A shell may have gaps between its marks, so its centre is a mean and needn't be a level. Weight in a distant band can pull a mark far out, and the centre too.", "The shares of the highest filled and the lowest empty state are means over any states that are degenerate with them. Those within 0.3 eV can differ, since a flatter band nearby can outweigh that state.", "The remaining notes are on the crystal's structure and ground state.", "r²SCAN puts Cu's and Ag's filled d levels too high, so such a compound's gap is typically 1 to 2 eV too narrow, and can close."], "caution": "Some of these results are doubtful; see the notes after them.", "values": {"filled_shells": {"Ag 4d": {"electrons_per_atom": 10.0, "centre_eV": -1.05, "lower_mark_eV": -2.4, "upper_mark_eV": -0.4}, "B 2p": {"electrons_per_atom": 0.9, "centre_eV": -6.79, "lower_mark_eV": -8.1, "upper_mark_eV": -3.7}, "O 2p": {"electrons_per_atom": 5.0, "centre_eV": -4.08, "lower_mark_eV": -8.3, "upper_mark_eV": -1.0}, "F 2p": {"electrons_per_atom": 5.6, "centre_eV": -4.97, "lower_mark_eV": -7.7, "upper_mark_eV": -2.9}}, "shares_within_0.3_eV_of_the_valence_band_top_percent": {"Ag 4d": 71, "O 2p": 19, "F 2p": 6, "B 2p": 1, "the rest": 4}, "shares_within_0.3_eV_of_the_conduction_band_bottom_percent": {"O 2p": 3, "F 2p": 2, "Ag 4d": 2, "B 2p": 1, "the rest": 92}, "shares_of_the_highest_filled_state_percent": {"Ag 4d": 68, "O 2p": 22, "F 2p": 5, "B 2p": 1, "the rest": 4}, "shares_of_the_lowest_empty_state_percent": {"Ag 4d": 2, "O 2p": 2, "F 2p": 1, "the rest": 94}}, "structure": {"cell": {"a": 9.39, "b": 6.569, "c": 14.519, "beta": 128.65}, "sites": [["Ag", "4e", 0.1029, 0.0763, 0.4159], ["Ag", "4e", 0.2883, 0.5699, 0.581], ["Ag", "4e", 0.3224, 0.7527, 0.843], ["B", "4e", 0.1052, 0.1066, 0.1805], ["B", "4e", 0.2976, 0.1266, 0.6881], ["B", "4e", 0.3593, 0.2437, 0.8736], ["O", "4e", 0.1873, 0.1949, 0.134], ["O", "4e", 0.2239, 0.0976, 0.3079], ["O", "4e", 0.3455, 0.0821, 0.8016], ["F", "4e", 0.0472, 0.5941, 0.6341], ["F", "4e", 0.0618, 0.7144, 0.3635], ["F", "4e", 0.1994, 0.5477, 0.1113], ["F", "4e", 0.3431, 0.1593, 0.9578], ["F", "4e", 0.4569, 0.146, 0.6972], ["F", "4e", 0.4602, 0.669, 0.0565]], "relaxed_in": "r²SCAN", "starting_structure": "a guess, made by putting other elements into another crystal's structure, and relaxing or resizing it with learned potentials"}, "ground_state": {"method": "r²SCAN", "program": "our DFT code", "energy_above_hull_meV_per_atom": 0, "magnetic_order": "none"}, "notes_on_the_results": {"notes": ["The rest of the states lies in shells that aren't named, such as most elements' outer s, or in no orbital, as between the atoms. At the conduction-band bottom it is so large that the named shells are a poor description. Most metals' empty p shells aren't projected on, so their neighbours' counts and shares take in part of that weight."]}, "run_times": {"this_property": ["Our DFT code, r²SCAN single point with density of states (60 atoms, 36 k-points, 270-point k-mesh for the density of states): 2.0 min on 16 vCPUs (AMD EPYC)."]}}